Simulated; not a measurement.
{"material": "amorphous Si₆₆Mg₃₄ oxynitride with 8% N", "family": "silicate, aluminate and oxynitride glasses", "design": {"Al": 0, "Mg": 34, "Sr": 0, "La": 0, "Y": 0, "Sc": 0, "Ta": 0, "Ti": 0, "nitrogen": 8}, "nominal_atomic_percent": {"Si": 25.42, "Mg": 13.1, "O": 56.56, "N": 4.92}, "method": "One small cell of this glass, which a learned potential quenched from the melt. r²SCAN in the DFT code relaxed the atoms without spin, in a cell whose volume the potential had set, and HSE06 was run on the result. A gap lies between a cell's highest filled and lowest empty levels at Γ, so tail and defect states count. The formation energy is from the elements' crystals and O₂ and N₂ molecules, with no correction. The quench is many orders of magnitude faster than any real melt's, and the glass has no hydrogen or pores, so a deposited film may be denser or lighter. This composition may crystallise, unmix or lose nitrogen when it is really melted.", "check_against_measurements": "None of these values has been checked against measurements.", "atoms_in_the_cell": {"Mg": 10, "N": 4, "O": 44, "Si": 20}, "shows_crystalline_order": false, "formation_energy_ev_per_atom": -2.74, "r2scan_gap_ev": 3.494, "hse06_gap_ev": 4.434, "relaxation": {"converged": true, "steps": 5, "energy_change_ev": -0.073, "largest_force_left_ev_per_angstrom": 0.045}, "structure_from_the_learned_potential": {"cubic_cell_side_angstrom": 10.099, "positions_angstrom": {"Mg": [[3.952, 0.206, 1.181], [10.085, 4.672, 6.16], [3.979, 5.588, 0.405], [0.323, 0.768, 0.571], [5.566, 7.839, 2.495], [5.15, 2.047, 8.246], [2.737, 1.999, 6.334], [7.549, 10.066, 0.546], [0.444, 4.415, 9.904], [6.585, 4.857, 9.042]], "N": [[8.524, 3.825, 0.106], [4.279, 4.674, 4.546], [6.557, 6.417, 3.622], [2.985, 0.596, 4.828]], "O": [[8.852, 7.173, 2.578], [7.793, 6.355, 7.866], [9.366, 9.237, 1.05], [1.128, 7.161, 1.482], [6.336, 8.526, 0.707], [0.358, 0.531, 7.03], [3.805, 6.936, 1.874], [1.806, 4.0, 5.601], [5.645, 9.903, 5.337], [4.832, 9.766, 2.857], [0.162, 5.398, 8.084], [2.113, 8.85, 7.843], [9.257, 6.862, 10.006], [0.534, 0.464, 3.447], [8.02, 0.144, 4.056], [8.78, 2.019, 2.366], [1.025, 2.575, 0.845], [2.326, 4.637, 0.567], [9.326, 2.792, 7.615], [9.783, 8.053, 7.627], [9.444, 2.109, 5.082], [4.538, 2.751, 6.524], [3.38, 1.068, 8.078], [5.706, 6.477, 6.245], [7.632, 8.31, 5.89], [9.011, 5.752, 4.959], [7.814, 0.728, 6.604], [3.723, 2.386, 1.503], [8.502, 4.622, 2.679], [6.277, 8.454, 8.063], [2.153, 0.09, 0.15], [4.156, 8.956, 9.504], [2.308, 8.699, 3.129], [5.341, 6.463, 9.444], [5.557, 1.248, 0.189], [6.532, 4.127, 5.259], [2.151, 3.653, 3.063], [1.021, 8.803, 5.385], [5.202, 2.009, 4.099], [6.868, 2.982, 8.309], [2.124, 6.144, 3.819], [6.478, 3.112, 1.853], [5.0, 3.914, 9.941], [8.64, 1.178, 9.571]], "Si": [[9.218, 1.211, 3.711], [4.585, 0.488, 4.257], [0.783, 9.03, 6.954], [5.134, 3.265, 5.13], [2.35, 7.181, 2.573], [2.296, 3.29, 1.498], [8.244, 5.994, 3.571], [1.749, 9.74, 4.23], [5.535, 8.062, 9.471], [8.297, 2.651, 8.982], [9.354, 6.685, 8.393], [7.245, 9.817, 5.437], [5.771, 5.574, 4.833], [2.903, 9.842, 8.858], [9.671, 7.673, 1.296], [6.839, 7.385, 6.956], [9.23, 1.52, 6.601], [8.095, 3.424, 1.718], [5.249, 2.7, 0.885], [2.581, 4.635, 4.305]]}}, "structure_relaxed_by_dft": {"cubic_cell_side_angstrom": 10.099, "positions_angstrom": {"Mg": [[3.955, 0.22, 1.167], [0.018, 4.733, 6.123], [3.978, 5.586, 0.418], [0.332, 0.76, 0.597], [5.556, 7.829, 2.482], [5.131, 2.059, 8.248], [2.765, 1.98, 6.331], [7.535, 10.058, 0.525], [0.446, 4.429, 9.938], [6.588, 4.864, 9.074]], "N": [[8.529, 3.831, 0.108], [4.282, 4.669, 4.54], [6.552, 6.41, 3.613], [2.988, 0.585, 4.815]], "O": [[8.863, 7.186, 2.584], [7.809, 6.357, 7.854], [9.359, 9.237, 1.032], [1.13, 7.176, 1.465], [6.332, 8.523, 0.683], [0.33, 0.54, 7.063], [3.79, 6.944, 1.871], [1.808, 4.016, 5.611], [5.651, 9.889, 5.311], [4.826, 9.756, 2.841], [0.177, 5.41, 8.085], [2.096, 8.869, 7.84], [9.253, 6.852, 10.011], [0.546, 0.469, 3.439], [8.048, 0.143, 4.075], [8.79, 2.022, 2.379], [1.028, 2.563, 0.852], [2.327, 4.638, 0.611], [9.305, 2.805, 7.623], [9.775, 8.062, 7.649], [9.46, 2.11, 5.094], [4.557, 2.743, 6.509], [3.378, 1.072, 8.087], [5.735, 6.447, 6.244], [7.637, 8.313, 5.882], [9.008, 5.788, 4.96], [7.801, 0.747, 6.596], [3.73, 2.378, 1.486], [8.503, 4.63, 2.691], [6.271, 8.436, 8.05], [2.161, 0.086, 0.15], [4.156, 8.955, 9.489], [2.302, 8.679, 3.145], [5.337, 6.458, 9.451], [5.565, 1.255, 0.171], [6.538, 4.109, 5.234], [2.161, 3.613, 3.087], [0.98, 8.816, 5.392], [5.191, 2.006, 4.081], [6.853, 2.978, 8.342], [2.094, 6.118, 3.795], [6.487, 3.104, 1.847], [5.006, 3.921, 9.956], [8.63, 1.177, 9.578]], "Si": [[9.235, 1.218, 3.72], [4.583, 0.481, 4.237], [0.757, 9.047, 6.963], [5.145, 3.261, 5.111], [2.336, 7.168, 2.571], [2.297, 3.277, 1.517], [8.238, 6.014, 3.572], [1.747, 9.722, 4.239], [5.528, 8.054, 9.454], [8.283, 2.649, 8.999], [9.356, 6.686, 8.402], [7.25, 9.819, 5.437], [5.777, 5.555, 4.822], [2.897, 9.842, 8.857], [9.675, 7.676, 1.294], [6.848, 7.378, 6.94], [9.216, 1.536, 6.607], [8.1, 3.434, 1.73], [5.257, 2.696, 0.878], [2.582, 4.63, 4.305]]}}, "run_times": ["a learned potential's quench at 7 K/ps in LAMMPS, 4 melts to a run, 4 runs (400 to 402 atoms): 3,462 to 3,530 s each on 4 vCPUs (AMD EPYC).", "a learned potential's quench of 6 small cells in LAMMPS (78 atoms): 191 s on 4 vCPUs (Intel Xeon).", "r²SCAN relaxation, 6 runs (78 to 83 atoms): 19 to 32 s each on 16 vCPUs (AMD EPYC).", "r²SCAN single point, 6 runs (78 to 83 atoms): 5 to 8 s each on 16 vCPUs (AMD EPYC).", "HSE06 single point, 6 runs (78 to 83 atoms): 12 to 26 s each on 16 vCPUs (AMD EPYC)."]}